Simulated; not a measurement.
{"property": "nucleation of a metal on a surface: a small cluster, flat against heaped", "metal": "Mn", "atoms": 5, "substrate": "bare TaC(100)", "series": ["Mn clusters on bare TaC(100), by the number of atoms", "Clusters of 5 atoms on bare TaC(100), by the metal", "Clusters of 5 Mn atoms, by the substrate"], "slab": "The slab was cut from the bulk crystal, with 4 atomic layers. The lowest 2 are held at the bulk's places. Its cell has 104 atoms. ", "method": "Plane-wave PAW DFT, with a dipole correction, a 3×3 k-mesh and 0.15 eV of Gaussian smearing, from which the energies are extrapolated to none. r²SCAN+rVV10 (cutoff 510 eV) chose the structures. RPBE (420 eV) and PBEsol (420 eV) relaxed those again wherever they give a value, with no wider search. All are on r²SCAN+rVV10's lattice. In the DFT code each final energy had a search for lower electronic states with collinear spins, which doesn't try every magnetic order. There is no spin–orbit, zero-point or thermal term, and no vibrations were calculated. The free atom is in each method's lowest state, which needn't be the real atom's.", "search": "The learned potentials PET-MAD-S v1.6.0 and PET-OMat-S v1.0.0 (with D3) and a third one relaxed 490 random, grown and altered starts, and any that split or came within 4.3 Å of its periodic image was dropped. r²SCAN+rVV10 at 450 eV on a 2×2 k-mesh shifted off Γ began to relax 25 of their low structures, and went on with 8, of which 3 had the full settings. A potential also chose some of the relaxations' steps, but every structure here ends on DFT's own forces (at most 0.06 eV/Å, or 0.08 in the other relaxed methods).", "definitions": "A cluster is heaped if an atom sits on top of others, or stands over 1.2 Å above one and clearly further from the slab, so an upright one counts. Any other is called flat, and can be tilted, puckered or even three-dimensional. Either may be a saddle. One under which a bond of the slab has parted counts apart, as reacted. Reactions, alloying and defects weren't searched for. But for their difference, the energies are of the lower of flat and heaped, and a positive binding is a gain.", "known_errors": "This method missed our own marks against measurements. In r²SCAN+rVV10, dimers' binding on metals had a median error of 47% (0.09 eV; always guessing the measured median gives 34%), too strong in 6 of 14, with the right sign in 10 of 11 changes over 0.1 eV. Lone atoms' binding, nearly all on metals, had a median error of 26% (0.53 eV; always guessing the measured median gives 15%), too strong in 21 of 26, with the right sign in 48 of 62 changes over 0.1 eV. Whether the flat cluster of six is the lower gave the observed wetting in 50 of 59 pairs, and wrongly said 'wets' in 9 and 'does not wet' in 0, while guessing that metals alone are wetted gets 50. No nitride, silica or passivated face was among these. A search of twice the effort from another seed, on 25 random pairs of this sort, ended over 0.1 eV lower for 8 of 129 structures and as much higher for 1 (by at most 1.2 eV, or 11% of that one's binding against free atoms). It found 6 forms that the first hadn't, and missed 3. With a denser mesh (and a metal one layer thicker) or a wider sheet, the binding per atom of 12 clusters of four against free atoms moved by at most 0.09 eV (2%). Heaped less flat moved by at most 0.11 eV (10% of its mean size), but for one case whose new search missed the lowest heap, by 2.0 eV.", "energies_eV": {"heaped less flat, for the whole cluster (positive if flat is lower)": {"r²SCAN+rVV10": -0.04, "RPBE": -0.28, "PBEsol": -0.04}, "binding per atom, against lone adatoms": {"r²SCAN+rVV10": 0.77, "RPBE": 0.84, "PBEsol": 0.97}, "binding of the last atom, against a lone adatom": {"r²SCAN+rVV10": 0.79, "RPBE": 1.09, "PBEsol": 0.86}, "binding per atom, against free atoms": {"r²SCAN+rVV10": 2.96, "RPBE": 2.53, "PBEsol": 3.58}, "binding against two clusters, of 3 and 2 atoms": {"r²SCAN+rVV10": 1.2, "RPBE": 1.55, "PBEsol": 1.75}}, "agreement_on_the_sign": {"heaped less flat, for the whole cluster (positive if flat is lower)": "too close to tell, as a value is within 0.05 eV of zero", "binding per atom, against lone adatoms": "all 3 methods agree"}, "structures_in_r²SCAN+rVV10": {"surface_cell_ang": [[11.35, 0.0], [0.0, 11.35]], "flat": {"shape": "planar", "raised_atoms": 0, "distances_between_neighbours_ang": [2.74, 2.75, 2.75, 2.75, 2.81], "each_atom's_nearest_in_the_slab_ang": ["C 2.01", "C 2.04", "C 2.08", "C 2.08", "C 2.07"], "heights_over_the_clean_slab's_highest_atom_but_H_ang": [1.92, 1.98, 2.01, 2.02, 2.03], "largest_move_of_a_slab_atom_but_H_ang": 0.09, "bader_charge_e": 1.44, "atoms'_Hirshfeld_moments_muB": [4.2, 4.5, -4.4, -4.3, -4.6], "moment_of_the_cell_muB": -4.8, "work_function_eV": 4.19, "binding_within_the_cluster_lifted_off_and_frozen_eV": 3.85, "binding_of_that_frozen_cluster_to_the_slab_eV": 10.91, "distance_to_its_periodic_image_ang": 4.8, "atoms_from_its_middle_ang": ["Mn 0.57 -1.21 -0.07", "Mn -0.19 2.98 -0.01", "Mn 1.94 1.24 0.02", "Mn -1.51 0.58 0.03", "Mn -0.80 -3.59 0.04"], "nearest_slab_atoms_ang": ["C 0.65 -1.27 -2.08", "C -0.23 3.13 -2.04", "C -1.12 -3.88 -1.99", "C -2.00 0.49 -1.99", "C 2.40 1.36 -2.00", "Ta 0.21 0.93 -2.16", "Ta 1.14 -3.47 -2.11", "Ta -1.60 -1.70 -2.11", "Ta 1.99 3.59 -2.10", "Ta 2.89 -0.84 -2.10", "Ta -2.47 2.70 -2.10", "Ta -0.67 5.30 -2.09"]}, "heaped": {"shape": "three-dimensional", "raised_atoms": 1, "distances_between_neighbours_ang": [2.62, 2.62, 2.69, 2.69, 2.69, 2.69, 2.75, 2.75], "each_atom's_nearest_in_the_slab_ang": ["C 1.97", "C 1.97", "Ta 4.02", "C 2.00", "C 2.00"], "heights_over_the_clean_slab's_highest_atom_but_H_ang": [1.91, 1.91, 3.82, 1.94, 1.94], "largest_move_of_a_slab_atom_but_H_ang": 0.1, "bader_charge_e": 1.14, "atoms'_Hirshfeld_moments_muB": [4.2, 4.2, 4.7, -4.1, -4.1], "moment_of_the_cell_muB": 5.0, "work_function_eV": 3.85, "binding_within_the_cluster_lifted_off_and_frozen_eV": 5.54, "binding_of_that_frozen_cluster_to_the_slab_eV": 9.26, "distance_to_its_periodic_image_ang": 7.5, "atoms_from_its_middle_ang": ["Mn 0.39 -1.94 -0.39", "Mn -0.39 1.94 -0.39", "Mn 0.00 0.00 1.52", "Mn -1.79 -0.36 -0.36", "Mn 1.79 0.36 -0.36"], "nearest_slab_atoms_ang": ["C -0.44 2.20 -2.35", "C 0.44 -2.20 -2.35", "C 2.20 0.43 -2.32", "C -2.20 -0.43 -2.32", "Ta 0.00 0.00 -2.50", "Ta 2.68 -1.79 -2.42", "Ta -2.68 1.79 -2.42", "Ta -1.79 -2.68 -2.42", "Ta 1.79 2.68 -2.42", "Ta -0.89 4.40 -2.46", "Ta 0.89 -4.40 -2.46", "Ta 4.40 0.88 -2.45", "Ta -4.40 -0.89 -2.45"]}}, "lone_adatom": {"binding_against_the_free_atom_eV": {"r²SCAN+rVV10": 2.19, "RPBE": 1.69, "PBEsol": 2.6}, "in_r²SCAN+rVV10": {"each_atom's_nearest_in_the_slab_ang": ["C 2.02"], "heights_over_the_clean_slab's_highest_atom_but_H_ang": [1.96], "largest_move_of_a_slab_atom_but_H_ang": 0.09, "bader_charge_e": 0.28, "atoms'_Hirshfeld_moments_muB": [4.7], "moment_of_the_cell_muB": 4.1, "work_function_eV": 3.85}}, "free_atom's_unpaired_electrons": {"r²SCAN+rVV10": 5.0, "RPBE": 5.0, "PBEsol": 5.0}, "clean_slab_in_r²SCAN+rVV10": {"work_function_eV": 3.57}, "other_runs": "Those of the lone adatom, the clean slab and the other references are in this pair's record of two atoms, and each smaller cluster's in its own.", "run_times": ["relaxations with a learned potential, and not DFT, 5 runs (109 atoms): 1 to 19 s each on one shared H100.", "search for a cluster's structures on the learned potential PET-MAD-S v1.6.0 (109 atoms): 659 s on 8 vCPUs (Intel Xeon).", "search for a cluster's structures on the learned potential PET-OMat-S v1.0.0 (109 atoms): 331 s on 8 vCPUs (Intel Xeon).", "r²SCAN+rVV10 points of a first look at a cluster, in the DFT code, 7 runs (109 atoms): 20 to 27 s each on one H100.", "r²SCAN+rVV10 points of a first look at a cluster (first steps chosen on PET-MAD-S v1.6.0, corrected to them), in the DFT code, 8 runs (109 atoms): 32 to 42 s each on one H100.", "r²SCAN+rVV10 points of a first look at a cluster (first steps chosen on PET-OMat-S v1.0.0, corrected to them), in the DFT code, 10 runs (109 atoms): 28 to 45 s each on one H100.", "r²SCAN+rVV10 points that relax a cluster (first steps chosen on PET-OMat-S v1.0.0, corrected to them), in the DFT code, 5 runs (109 atoms): 28 to 51 s each on one H100.", "r²SCAN+rVV10 points that relax a cluster, in the DFT code (109 atoms): 26 s on one H100.", "r²SCAN+rVV10 points that relax a cluster, with the search for lower states (first steps chosen on PET-OMat-S v1.0.0, corrected to them), in the DFT code, 2 runs (109 atoms): 103 to 127 s each on one H100.", "r²SCAN+rVV10 points that relax a cluster, with the search for lower states, in the DFT code (109 atoms): 116 s on one H100.", "RPBE points that relax a cluster, with the search for lower states (first steps chosen on PET-OMat-S v1.0.0, corrected to them), in the DFT code (109 atoms): 185 s on one H100.", "PBEsol points that relax a cluster, with the search for lower states (first steps chosen on PET-OMat-S v1.0.0, corrected to them), in the DFT code (109 atoms): 173 s on one H100.", "r²SCAN+rVV10 single points of a cluster lifted off its slab, with the search for lower states, in the DFT code, 2 runs (5 atoms): 19 to 28 s each on one H100.", "RPBE points that relax a cluster, with the search for lower states, in the DFT code (109 atoms): 79 s on one H100.", "PBEsol points that relax a cluster, with the search for lower states, in the DFT code (109 atoms): 73 s on one H100."]}